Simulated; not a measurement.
{"formula": "Zr10GeBi6", "space_group": "P-31m", "property": "plasma frequency and Fermi velocity", "method": {"name": "r²SCAN", "program": "The DFT code and BoltzTraP2 26.3.1", "known_error": "In our tests on 28 metals, its plasma frequencies missed the measured ones by 13% in the median and were mostly too high, most of all in the magnets Fe and FeSn, at 1.7 and 2.6 times the measured."}, "notes": ["BoltzTraP2 interpolated the bands from 500 irreducible k-points. The sums over the Fermi surface are at 300 K, without spin–orbit coupling. The plasma frequency is Drude's, unscreened. All electrons are taken to have one mean free path λ, which isn't calculated. Correlations that make electrons heavier are left out."], "structure": {"cell": {"a": 8.729, "c": 5.931}, "sites": [["Zr", "2c", "1/3", "2/3", 0], ["Zr", "2d", "1/3", "2/3", 0.5], ["Zr", "6k", 0.2531, 0, 0.2656], ["Ge", "1a", 0, 0, 0], ["Bi", "6k", 0.3899, 0, 0.7522]], "relaxed_in": "r²SCAN", "starting_structure": "a guess, made by putting other elements into another crystal's structure, and relaxing or resizing it with learned potentials"}, "values": {"plasma_frequency_eV": 2.16, "rms_fermi_velocity_1e5_m_per_s": 2.56, "resistivity_times_mean_free_path_1e-16_ohm_m2": 31.6, "lowest_plasma_frequency_eV": 1.8, "highest_plasma_frequency_eV": 2.76, "resistivity_times_mean_free_path_along_best_axis_1e-16_ohm_m2": 22.1, "resistivity_times_mean_free_path_along_worst_axis_1e-16_ohm_m2": 40.3}, "ground_state": {"method": "r²SCAN", "program": "dft", "energy_above_hull_meV_per_atom": 0, "magnetic_order": "none"}, "notes_on_the_results": {"notes": ["The plasma frequency is 1.80 eV in the ab plane and 2.76 along c, with a root mean square of 2.16. On their own k-mesh, these sums have 0.63 states per eV and atom at the Fermi level.", "The resistivity times λ is 40.3 × 10⁻¹⁶ Ω m² in the ab plane and 22.1 along c, with a harmonic mean of 31.6."]}, "run_times": {"this_property": ["r²SCAN single point with band energies, 7 runs (17 atoms, 175 k-points): from 8 s (bands at 42 k-points) to 50 s (bands at 320 k-points) on 16 vCPUs (AMD EPYC), summing to 3.6 min.", "BoltzTraP2, band interpolation and Boltzmann transport, 4 runs (17 atoms): from 2 s (7 bands, 42 irreducible k-points) to 4 s (8 bands, 500 irreducible k-points) on 4 vCPUs (Intel Xeon), summing to 11 s.", "Together these used 58 vCPU-minutes."]}}